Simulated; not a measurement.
{"formula": "LiIn(CO3)2", "space_group": "R-3", "property": "effective masses", "method": {"name": "r²SCAN without spin–orbit coupling or phonons, as the bare bands' conductivity masses, averaged over each edge's carriers at 300 K", "program": "The DFT code and BoltzTraP2 26.3.1", "known_error": "We have no test on bands as narrow as its holes', whose masses depend strongly on the functional, and whose real carriers often hop as small polarons, while in our tests the electrons' masses of 12 semiconductors were 8% off HSE06's."}, "notes": ["A carrier's mass is the harmonic mean over directions.", "The distance to the next band is the least at one k-point, among the states within 0.1 eV of the edge.", "Coordinates of k are in the reciprocal axes of the conventional cell.", "The remaining notes are on the crystal's structure and ground state.", "The gap in r²SCAN is typically 20 to 30% too narrow, by our tests."], "values": {"electron_mass_mₑ": 0.92, "electron_masses_by_direction_mₑ": {"in the ab plane": 0.64, "along c": 7.0}, "electron_density_of_states_mass_mₑ": 1.4, "effective_density_of_conduction_states_at_300_K_per_cm3": 4e+19, "conduction_bottom_at": "zone-boundary point k = (0, 0, 1.5)", "distance_to_the_next_conduction_band_eV": 1.74, "hole_mass_mₑ": 3.2, "hole_masses_by_direction_mₑ": {"in the ab plane": 2.3, "along c": 23}, "hole_density_of_states_mass_mₑ": 16, "effective_density_of_valence_states_at_300_K_per_cm3": 1.6e+21, "valence_top_at": "zone-boundary point k = (0, 0.5, 1)", "distance_to_the_next_valence_band_eV": 0.01}, "structure": {"cell": {"a": 4.738, "c": 15.308}, "sites": [["Li", "3a", 0, 0, 0], ["In", "3b", 0, 0, 0.5], ["C", "6c", 0, 0, 0.2487], ["O", "18f", 0.0072, 0.2747, 0.7511]], "relaxed_in": "r²SCAN", "starting_structure": "a guess, made by putting other elements into another crystal's structure, and relaxing or resizing it with learned potentials"}, "ground_state": {"method": "r²SCAN", "program": "dft", "energy_above_hull_meV_per_atom": 0, "magnetic_order": "none"}, "run_times": {"this_property": ["r²SCAN single point with band energies, 2 runs (10 atoms, 100 k-points): 4 s (bands at 1 k-point) and 8 s (bands at 114 k-points) on 4 vCPUs (Intel Xeon).", "r²SCAN single point with band energies, 4 runs (10 atoms, 100 k-points): from 5 s (bands at 266 k-points) to 8 s (bands at 302 k-points) on 16 vCPUs, summing to 23 s.", "BoltzTraP2, band interpolation and Boltzmann transport (10 atoms, 3 bands, 642 irreducible k-points): 8 s on 4 vCPUs (AMD EPYC).", "Together these used 7.5 vCPU-minutes."]}}